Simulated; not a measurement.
{"material": "perovskite SrZrO₃ with 4 Ba for Sr in 8 formula units, with its cations in a quasi-random order, stress-free", "wanted": "its energy against competing phases", "series": ["perovskite SrMO₃ with 4 Ba for Sr in 8 formula units, with its cations in a quasi-random order, stress-free: M changes", "perovskite SrZrO₃ with n times 1 Ba for Sr, with its cations in a quasi-random order, stress-free: the share changes", "perovskite SrZrO₃ with 4 M for Sr in 8 formula units, with its cations in a quasi-random order, stress-free: M changes"], "method": "Plane-wave PAW DFT in VASP 6.6.1 (a patched build, r10), at 0 K and without spin, in a neutral periodic cell, Sr₄Ba₄Zr₈O₂₄. It has a cutoff of 600 eV, mostly the GW potentials, a correction for Pulay stress, and 8 k-points, moved a quarter of a step off Γ. Its cations' order is the one in that cell whose pair correlations are nearest to a random alloy's. The learned potential PET-MAD searched for distortions from 34 shaken starts, and PBEsol relaxed its lowest 3 minima and went on from the lowest. As the cell repeats, its added Ba atoms form an endless network of sites under 4 Å apart. Each functional relaxed the atoms and the lattice itself, and went on downhill wherever a vibration at Γ was unstable, alone or with a strain, whose stiffness was taken from the learned potential. So only distortions with this cell's period were tried. Each other phase has its own search and relaxations, in a cell and on a k-mesh of its own. HSE06's energies are for the r²SCAN+rVV10 structures, as PBEsol's on a fine k-mesh plus the hybrid's change from it on a coarse one.", "definitions": "A formula unit is that of the undoped host, SrZrO₃, with its share of any added or missing atoms. Energies have no zero-point or thermal part, and no surfaces. A cell's framework is the bonds of the cations on Zr's sites, up to 1.3 times each one's mean length. The cell counts as its phase while it keeps most of the ideal framework's bonds, gains few others, and keeps roughly its shape, so it may be tilted, distorted, or rebuilt around a dopant. Coordinations are Hoppe's effective ones. Other compounds of these elements, which weren't tried, may lie lower.", "known_errors": ["These energies have no check against measurements for such oxides.", "In four cases, finer k-meshes moved these energies by up to 1.5 meV per formula unit (6% of that difference), and HSE06's by up to 4 meV (1% of that one).", "A doped cell is one arrangement, and not an average over them. So the arrangement, and the cell's shape, can decide the sign of a change, and of a trend with the share.", "The learned potential slightly favours polar forms. Of the first 135 cells that were searched again from another seed, two ended lower, by 1 and 4 meV per formula unit. "], "a_formula_unit_could_split_into": {"perovskite SrZrO₃": 0.5, "perovskite BaZrO₃": 0.5}, "its energy over the compounds into which it could split, in meV per formula unit": {"r²SCAN+rVV10": 61.6, "PBEsol": 51.8, "LDA": 57.5, "HSE06": 55.6, "methods_agree_on_the_sign": "yes"}, "each_phase_in_r²SCAN+rVV10": {"perovskite": {"space_group": "Pmm2", "a_b_c_A": [4.144, 4.165, 4.14], "volume_per_formula_unit_A3": 71.45, "mean_bond_A_and_coordination": {"Sr": [2.77, 9.0], "Ba": [2.883, 10.4], "Zr": [2.098, 6.0]}, "framework's_bonds": {"ideal": 48, "lost": 0, "new": 0}, "largest_shift_from_an_ideal_site_A": 0.39, "HSE06_gap_eV": 5.02}, "perovskite SrZrO₃": {"space_group": "Pnma", "a_b_c_A": [4.103, 4.103, 4.095], "volume_per_formula_unit_A3": 68.93, "mean_bond_A_and_coordination": {"Sr": [2.671, 7.8], "Zr": [2.097, 6.0]}, "framework's_bonds": {"ideal": 24, "lost": 0, "new": 0}, "largest_shift_from_an_ideal_site_A": 0.45, "HSE06_gap_eV": 5.35}, "perovskite BaZrO₃": {"space_group": "I4/mcm", "a_b_c_A": [4.192, 4.197, 4.192], "volume_per_formula_unit_A3": 73.77, "mean_bond_A_and_coordination": {"Ba": [2.96, 11.9], "Zr": [2.098, 6.0]}, "framework's_bonds": {"ideal": 24, "lost": 0, "new": 0}, "largest_shift_from_an_ideal_site_A": 0.1, "HSE06_gap_eV": 4.75}}, "run_times": ["a search with the learned potential PET-MAD, 3 runs (20 to 40 atoms): 70 to 229 s each on 16 vCPUs (AMD EPYC, Intel Xeon).", "PBEsol relaxation in VASP, 4 runs (40 atoms): 199 to 628 s each on 32 vCPUs (AMD EPYC, Intel Xeon).", "PBEsol forces on displaced atoms in VASP, 5 runs (40 atoms): 1,585 to 3,040 s each on 32 vCPUs (AMD EPYC).", "r²SCAN+rVV10 relaxation in VASP, 2 runs (40 atoms): 1,194 to 1,902 s each on 32 vCPUs (AMD EPYC).", "PBEsol permittivity and Born charges by perturbation theory in VASP, 2 runs (40 atoms): 1,338 to 2,371 s each on 32 vCPUs (AMD EPYC, Intel Xeon).", "r²SCAN+rVV10 forces on displaced atoms in VASP, 5 runs (40 atoms): 961 to 1,956 s each on 32 vCPUs (AMD EPYC, Intel Xeon).", "r²SCAN+rVV10 relaxation under constant forces in VASP, 2 runs (40 atoms): 1,332 to 2,238 s each on 32 vCPUs (AMD EPYC).", "r²SCAN+rVV10 levels on a fine mesh in VASP (40 atoms): 941 s on 32 vCPUs (AMD EPYC).", "PBEsol relaxation under constant forces in VASP (40 atoms): 1,012 s on 32 vCPUs (AMD EPYC).", "PBEsol levels on a fine mesh in VASP, 2 runs (40 atoms): 672 to 683 s each on 32 vCPUs (AMD EPYC).", "LDA relaxation in VASP (40 atoms): 1,063 s on 32 vCPUs (AMD EPYC).", "LDA forces on displaced atoms in VASP, 2 runs (40 atoms): 291 to 1,989 s each on 32 vCPUs (AMD EPYC).", "LDA permittivity and Born charges by perturbation theory in VASP (40 atoms): 1,982 s on 32 vCPUs (Intel Xeon).", "LDA relaxation under constant forces in VASP (40 atoms): 621 s on 32 vCPUs (AMD EPYC).", "LDA levels on a fine mesh in VASP (40 atoms): 548 s on 32 vCPUs (AMD EPYC).", "HSE06 single point in VASP, 3 runs (20 to 40 atoms): 317 to 969 s each on 32 vCPUs (AMD EPYC).", "dielectric-dependent hybrid single point in VASP (40 atoms): 1,025 s on 32 vCPUs (AMD EPYC).", "PBEsol relaxation in VASP, 6 runs (20 atoms): 110 to 1,376 s each on 16 vCPUs (AMD EPYC, Intel Xeon).", "PBEsol forces on displaced atoms in VASP, 3 runs (20 atoms): 511 to 1,087 s each on 16 vCPUs (AMD EPYC, Intel Xeon).", "r²SCAN+rVV10 relaxation in VASP, 3 runs (20 atoms): 866 to 1,271 s each on 16 vCPUs (AMD EPYC, Intel Xeon).", "PBEsol permittivity and Born charges by perturbation theory in VASP, 2 runs (20 atoms): 721 to 784 s each on 16 vCPUs (AMD EPYC).", "r²SCAN+rVV10 forces on displaced atoms in VASP, 4 runs (20 atoms): 717 to 1,099 s each on 16 vCPUs (AMD EPYC, Intel Xeon).", "LDA relaxation in VASP, 2 runs (20 atoms): 265 to 296 s each on 16 vCPUs (AMD EPYC).", "LDA forces on displaced atoms in VASP, 3 runs (20 atoms): 176 to 689 s each on 16 vCPUs (AMD EPYC).", "PBEsol levels on a fine mesh in VASP, 2 runs (20 atoms): 147 to 223 s each on 16 vCPUs (AMD EPYC, Intel Xeon)."]}